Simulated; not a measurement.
{"series": "Selective deposition: each precursor on a layer of BuCCH [1-hexyne] on bare TiN(100)", "what_changes": "the precursor", "about": "These values are gathered from the members' own records, and the series may have further members that aren't given here. A pair of members is compared in the methods that have both. The methods disagree on it if two put it in opposite orders, each by more than any stated margin, and it's otherwise too close to tell if one is within that margin. Signs are counted likewise. A percentage is null where the mean size is within the margin. Agreement between methods doesn't show that they're right.", "quantities": [{"quantity": "the whole precursor's adsorption energy on the full layer, in eV", "methods_and_checks": ["Plane-wave PAW DFT on slabs in the DFT code. Learned potentials proposed the structures, r²SCAN+rVV10 converged them, and any other method is a single point on those. Energies have no zero-point terms. Each member has the fastest of its searched reactions, by transition-state theory at 250 °C and 10 Pa, so the sort can change along the series. A product can fall back until its by-product leaves, or until a further step uses it up, which is assumed to take a second. An H atom that splits off an arriving molecule on a metal is assumed not to return. The layer is one packing in a small periodic cell, on an ideal slab, and a missing molecule repeats in every cell. A real layer has a range of gaps, and boundaries and dirt, and can spread aside to make room. A co-reactant can also change it, as by hydrolysing a silane's remaining ligands. So these numbers don't say whether a real film grows. No barrier in a layer has been checked against a measurement. Forty cases on layers were searched again, from another seed and with twice the effort. In r²SCAN+rVV10, 76 bound states moved by 0.06 eV on average (5% of the binding), and three were lower by 0.2 to 0.9 eV. 126 reactions' tops moved by 0.15 eV (13% of their mean distance from the gas's level): 12 were lower by 0.2 to 1.3 eV, and 14 higher by 0.2 to 1.0. So the fastest rate at 250 °C moved over a hundredfold on 17 of 75 faces. Both searches share their potentials and their rules for sites, and can miss the same path. These are calculated steps on ideal slabs, and no forecast of whether or where a film grows, even where the methods agree. A rule that we built on such steps called 22 of 50 published cases of selective deposition rightly (44%), where always saying “no selectivity” gets 25."], "members": [{"member": "MoCl₅ [molybdenum pentachloride]", "note": "It binds more strongly beyond a barrier to its entry. It's held by a transfer of charge, with no bond, and so this depends on its coverage.", "r²SCAN+rVV10": -1.23, "rev-vdW-DF2": -0.96, "optB88-vdW": -1.21}, {"member": "MoO₂Cl₂ [dichlorodioxomolybdenum]", "r²SCAN+rVV10": -0.52, "rev-vdW-DF2": -0.44, "optB88-vdW": -0.6}, {"member": "Ru(EtCp)₂ [bis(ethylcyclopentadienyl)ruthenium]", "r²SCAN+rVV10": -0.54, "rev-vdW-DF2": -0.49, "optB88-vdW": -0.72}, {"member": "Ru(tmm)(CO)₃ [tricarbonyl(trimethylenemethane)ruthenium]", "r²SCAN+rVV10": -0.4, "rev-vdW-DF2": -0.35, "optB88-vdW": -0.52}]}, {"quantity": "the energy of the fastest reaction's top on the full layer, from the reactants, in eV", "methods_and_checks": ["Plane-wave PAW DFT on slabs in the DFT code. Learned potentials proposed the structures, r²SCAN+rVV10 converged them, and any other method is a single point on those. Energies have no zero-point terms. Each member has the fastest of its searched reactions, by transition-state theory at 250 °C and 10 Pa, so the sort can change along the series. A product can fall back until its by-product leaves, or until a further step uses it up, which is assumed to take a second. An H atom that splits off an arriving molecule on a metal is assumed not to return. The layer is one packing in a small periodic cell, on an ideal slab, and a missing molecule repeats in every cell. A real layer has a range of gaps, and boundaries and dirt, and can spread aside to make room. A co-reactant can also change it, as by hydrolysing a silane's remaining ligands. So these numbers don't say whether a real film grows. No barrier in a layer has been checked against a measurement. Forty cases on layers were searched again, from another seed and with twice the effort. In r²SCAN+rVV10, 76 bound states moved by 0.06 eV on average (5% of the binding), and three were lower by 0.2 to 0.9 eV. 126 reactions' tops moved by 0.15 eV (13% of their mean distance from the gas's level): 12 were lower by 0.2 to 1.3 eV, and 14 higher by 0.2 to 1.0. So the fastest rate at 250 °C moved over a hundredfold on 17 of 75 faces. Both searches share their potentials and their rules for sites, and can miss the same path. These are calculated steps on ideal slabs, and no forecast of whether or where a film grows, even where the methods agree. A rule that we built on such steps called 22 of 50 published cases of selective deposition rightly (44%), where always saying “no selectivity” gets 25."], "members": [{"member": "MoCl₅ [molybdenum pentachloride]", "note": "MoCl₅ → MoCl₄* + Cl*. Its top is a constrained structure, and no saddle. Somewhere on its path inhibitors have moved across the face, with no barrier calculated for that.", "r²SCAN+rVV10": -0.43, "rev-vdW-DF2": 0.23, "optB88-vdW": -0.1}, {"member": "MoO₂Cl₂ [dichlorodioxomolybdenum]", "note": "MoO₂Cl₂ → MoO₂Cl* + Cl*. Its top is a constrained structure, and no saddle.", "r²SCAN+rVV10": -0.05, "rev-vdW-DF2": 0.3, "optB88-vdW": 0.09}, {"member": "Ru(EtCp)₂ [bis(ethylcyclopentadienyl)ruthenium]", "note": "No attack on the inhibitor was searched, since none of the usual sorts suits it and this precursor. The clean face's reaction Ru(EtCp)₂ → Ru(EtCp)* + EtCp* wasn't searched here. The clean face's reaction Ru(EtCp)₂ → C₁₄H₁₇Ru* + H*, by C–H scission, with the H going to the face's N wasn't searched here. The products of scission of one of its C–H bonds on the face's metal atoms didn't keep their bonds as DFT relaxed them."}, {"member": "Ru(tmm)(CO)₃ [tricarbonyl(trimethylenemethane)ruthenium]", "note": "Ru(tmm)(CO)₃ → Ru(tmm)(CO)₂* + CO*. Somewhere on its path inhibitors have moved across the face, with no barrier calculated for that.", "r²SCAN+rVV10": 2.15, "rev-vdW-DF2": 2.56, "optB88-vdW": 2.2}]}, {"quantity": "the whole precursor's adsorption energy on the layer with one molecule missing, in eV", "methods_and_checks": ["Plane-wave PAW DFT on slabs in the DFT code. Learned potentials proposed the structures, r²SCAN+rVV10 converged them, and any other method is a single point on those. Energies have no zero-point terms. Each member has the fastest of its searched reactions, by transition-state theory at 250 °C and 10 Pa, so the sort can change along the series. A product can fall back until its by-product leaves, or until a further step uses it up, which is assumed to take a second. An H atom that splits off an arriving molecule on a metal is assumed not to return. The layer is one packing in a small periodic cell, on an ideal slab, and a missing molecule repeats in every cell. A real layer has a range of gaps, and boundaries and dirt, and can spread aside to make room. A co-reactant can also change it, as by hydrolysing a silane's remaining ligands. So these numbers don't say whether a real film grows. No barrier in a layer has been checked against a measurement. Forty cases on layers were searched again, from another seed and with twice the effort. In r²SCAN+rVV10, 76 bound states moved by 0.06 eV on average (5% of the binding), and three were lower by 0.2 to 0.9 eV. 126 reactions' tops moved by 0.15 eV (13% of their mean distance from the gas's level): 12 were lower by 0.2 to 1.3 eV, and 14 higher by 0.2 to 1.0. So the fastest rate at 250 °C moved over a hundredfold on 17 of 75 faces. Both searches share their potentials and their rules for sites, and can miss the same path. These are calculated steps on ideal slabs, and no forecast of whether or where a film grows, even where the methods agree. A rule that we built on such steps called 22 of 50 published cases of selective deposition rightly (44%), where always saying “no selectivity” gets 25."], "members": [{"member": "MoCl₅ [molybdenum pentachloride]", "note": "It's held by a transfer of charge, with no bond, and so this depends on its coverage.", "r²SCAN+rVV10": -1.69, "rev-vdW-DF2": -1.29, "optB88-vdW": -1.6}, {"member": "MoO₂Cl₂ [dichlorodioxomolybdenum]", "note": "It binds more strongly beyond a barrier to its entry.", "r²SCAN+rVV10": -0.69, "rev-vdW-DF2": -0.55, "optB88-vdW": -0.78}, {"member": "Ru(EtCp)₂ [bis(ethylcyclopentadienyl)ruthenium]", "r²SCAN+rVV10": -0.7, "rev-vdW-DF2": -0.6, "optB88-vdW": -0.89}, {"member": "Ru(tmm)(CO)₃ [tricarbonyl(trimethylenemethane)ruthenium]", "r²SCAN+rVV10": -0.55, "rev-vdW-DF2": -0.47, "optB88-vdW": -0.73}]}, {"quantity": "the energy of the fastest reaction's top on the layer with one molecule missing, from the reactants, in eV", "methods_and_checks": ["Plane-wave PAW DFT on slabs in the DFT code. Learned potentials proposed the structures, r²SCAN+rVV10 converged them, and any other method is a single point on those. Energies have no zero-point terms. Each member has the fastest of its searched reactions, by transition-state theory at 250 °C and 10 Pa, so the sort can change along the series. A product can fall back until its by-product leaves, or until a further step uses it up, which is assumed to take a second. An H atom that splits off an arriving molecule on a metal is assumed not to return. The layer is one packing in a small periodic cell, on an ideal slab, and a missing molecule repeats in every cell. A real layer has a range of gaps, and boundaries and dirt, and can spread aside to make room. A co-reactant can also change it, as by hydrolysing a silane's remaining ligands. So these numbers don't say whether a real film grows. No barrier in a layer has been checked against a measurement. Forty cases on layers were searched again, from another seed and with twice the effort. In r²SCAN+rVV10, 76 bound states moved by 0.06 eV on average (5% of the binding), and three were lower by 0.2 to 0.9 eV. 126 reactions' tops moved by 0.15 eV (13% of their mean distance from the gas's level): 12 were lower by 0.2 to 1.3 eV, and 14 higher by 0.2 to 1.0. So the fastest rate at 250 °C moved over a hundredfold on 17 of 75 faces. Both searches share their potentials and their rules for sites, and can miss the same path. These are calculated steps on ideal slabs, and no forecast of whether or where a film grows, even where the methods agree. A rule that we built on such steps called 22 of 50 published cases of selective deposition rightly (44%), where always saying “no selectivity” gets 25."], "members": [{"member": "MoCl₅ [molybdenum pentachloride]", "note": "MoCl₅ → MoCl₄* + Cl*. Its top is a constrained structure, and no saddle. Somewhere on its path inhibitors have moved across the face, with no barrier calculated for that. Somewhere on its path other bonds changed too, or an inhibitor was pushed up.", "r²SCAN+rVV10": -1.34, "rev-vdW-DF2": -0.71, "optB88-vdW": -1.01}, {"member": "MoO₂Cl₂ [dichlorodioxomolybdenum]", "note": "MoO₂Cl₂ → MoO₂Cl₂*, between the inhibitors. Its top is a constrained structure, and no saddle.", "r²SCAN+rVV10": -0.44, "rev-vdW-DF2": -0.17, "optB88-vdW": -0.41}, {"member": "Ru(EtCp)₂ [bis(ethylcyclopentadienyl)ruthenium]", "note": "No attack on the inhibitor was searched, since none of the usual sorts suits it and this precursor. The clean face's reaction Ru(EtCp)₂ → Ru(EtCp)* + EtCp* wasn't searched here. The clean face's reaction Ru(EtCp)₂ → C₁₄H₁₇Ru* + H*, by C–H scission, with the H going to the face's N wasn't searched here. The products of scission of one of its C–H bonds on the face's metal atoms didn't keep their bonds as DFT relaxed them."}, {"member": "Ru(tmm)(CO)₃ [tricarbonyl(trimethylenemethane)ruthenium]", "note": "Ru(tmm)(CO)₃ → Ru(tmm)(CO)₂* + CO*. Its top is a constrained structure, and no saddle.", "r²SCAN+rVV10": -0.03, "rev-vdW-DF2": 0.32, "optB88-vdW": -0.03}]}]}